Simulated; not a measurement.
{"property": "local vibrational modes of a defect", "host": "4H-SiC", "formula": "SiC", "defect": "an interstitial C paired with an interstitial C", "symbol": "C_i–C_i", "charge": "+1", "space_group_of_the_host": "P6_3mc", "series": ["Local modes of an interstitial C paired with another defect, in 4H-SiC", "Local modes of C_i–C_i in 4H-SiC, by charge", "Local modes of C_i–C_i(+1) across hosts"], "method": "Every value is calculated by DFT, and not measured, in the plane-wave PAW program VASP 6.6.1, and is in the meta-GGA r²SCAN unless it's under another method's name. The cell has 96 sites, on the lattice of r²SCAN in our DFT code, with one mean-value k-point, a cutoff of 500 eV and the PAW files C_GW_new and Si. Its charge has a uniform background, and its forces no correction for that. Each run began with a rough one in PBEsol, from neutral atoms, whose mismatch in charge can set off a BRMIX warning there. The form and spin that it starts from were the lowest at this charge in HSE06, in a search of many sites, shapes and spins in our DFT code, on an earlier build, in which this charge is stable for some Fermi levels. That leaves out states whose carrier spreads into the host's bands. Such a search misses a lower form in about 4% of cases. r²SCAN relaxed that start, and moved each light atom (C#2 and C#1) by ±0.02 Å along three axes. The other force constants began as the perfect supercell's in r²SCAN, with guessed springs for new bonds. Those that a local mode needs were then calculated, by further moves along it, until at least 95% of it lay along calculated moves. That analysis is by our own code. To compare methods, the screened hybrid HSE06 and the GGAs PBEsol and RPBE were each set to relax the defect in that cell, and to move it there along the highest of those modes, up to three (only the highest of a degenerate set), allowing for a small change in their shape. All keep that one lattice. Each method's own would change its values. There is no dispersion term, spin–orbit coupling, temperature or zero-point expansion of the lattice.", "lab_check": "For modes of heavier atoms, r²SCAN passed a check against 45 measured lines in semiconductors, with none in an oxide. It found no mode for one. Its harmonic values of the rest were 2.0% off on average and 9% at worst, and its changes between defects in one host were 8% off, with the right sign in 269 of the 270 that were over 3%. HSE06 was about 2% off, and PBEsol and RPBE 3 to 4% too low. Over both H and heavier atoms, 45 isotope shifts were 4.6% off. Most of the measured lines were read in abstracts, reviews and tables, and no mode in a gap of the host's bands was among them.", "known_error": "In 95 defects in oxides, nitrides and other crystals with wide gaps, a cell of about twice this size changed local modes by 0.5% on average and 2.6% at most, but for one that relaxed otherwise. A 2×2×2 k-mesh changed those of about 120 defects by 0.2% on average and 3% at most. Harder PAW files at 950 eV changed 115 defects' modes by 0.5% on average and 7% at most. Moving every atom changed three defects' by at most 0.2%. A mode near a band's edge can count as local in one cell and not in another, and one can be missed if it's weakly localised, above all in a gap, or if it lies mostly on a displaced neighbour. Under 1,000 cm⁻¹ HSE06's values, which come from its forces, are now and then rough. ", "definitions": "A local mode here lies outside the perfect crystal's phonon bands (over 1% above their top, or in a gap and 2.5% clear of them), and has at least 30% of its kinetic energy on the light atoms and their neighbours. The defect's other atoms may have modes of their own, which are given apart, and only where they were calculated and lie over 2% above the bands. The point group is that of the atoms within about 3 Å of the defect, to 0.05 Å. Modes that it makes degenerate are given as one, at their mean, since the cell's shape and its k-points can split them, and can lower the point group too. Wavenumbers are harmonic unless they're called anharmonic, and are for each element's commonest isotope. Whether a mode shows in infrared absorption or Raman scattering isn't calculated. A light atom's force constants and own wavenumbers are with every other atom held, along its three principal axes, and aren't lines of a spectrum. Its quartiles are those of the wavenumbers among which its kinetic energy along that axis is shared once all atoms move. Inside the host's bands these are rough, since they rest mostly on the perfect crystal's force constants, and are no sharp lines. A small v is a vacancy.", "structure_in_r²SCAN": {"shape": "One C lies between the sites, with 2 C at 1.33 to 1.39 Å and 1 Si at 1.76 Å. One C lies 0.90 Å from a 4-fold site of C, with 2 C at 1.33 to 1.43 Å and 2 Si at 1.80 to 2.06 Å. Those two atoms are 1.33 Å apart. Of the host's other atoms, these have drawn apart: Si–C from 1.88 to 2.85 Å and C–Si from 1.89 to 2.95 Å.", "point_group": "Cs", "atoms_Å": {"C#1": "0.000 0.000 0.000", "C#2": "-0.240 -0.146 1.297", "C#3": "0.974 0.556 -0.820", "C#4": "-1.426 -0.830 1.714", "Si#5": "-1.515 -0.883 -0.147", "Si#6": "0.960 0.546 2.454"}, "largest_force_left_eV/Å": 0.008}, "electrons_in_r²SCAN": {"net_spin_μB": 1, "moments_in_the_atoms'_spheres_μB": {"C#1": 0.15, "C#2": 0.09, "C#3": 0.06, "C#4": 0.06, "Si#6": 0.06}, "least_gap_within_one_spin_at_the_k_point_eV": 1.0, "energies_of_other_net_spins_above_it_unrelaxed_eV": {"3 μB": 2.93}}, "top_of_the_host's_phonon_bands_in_r²SCAN": "956 cm⁻¹, from the force constants of a perfect cell of 160 sites. Those lack the long-range field of the longest longitudinal optical waves, which may lie higher, or in a gap. Without that field a gap among the optical bands can also close, and a mode in it then isn't listed.", "local_modes": [{"r²SCAN_wavenumber_cm⁻¹": 1681, "degeneracy": 1, "lies": "76% above the host's phonon bands", "motion": "It's shared by C#1 and C#2.", "shares_of_its_kinetic_energy": {"C#1": 0.64, "C#2": 0.24, "C#3": 0.11}, "moves_for_a_longest_of_1": {"C#1": "0.52 0.30 -0.80", "C#2": "-0.15 -0.09 0.58", "C#3": "-0.28 -0.16 0.26", "Si#5": "-0.04 -0.03 -0.01"}, "changes_of_bonds_with_those_moves": {"C#1–C#2": 1.52, "C#2–C#4": -0.37, "C#2–Si#6": -0.24, "C#2–Si#5": 0.33, "C#1–C#3": -1.38, "C#1–Si#5": 0.58}, "direction_of_C#1's_move": "37° from the c axis", "isotopes_in_r²SCAN": [{"change": "¹³C in place of ¹²C at C#2 and C#1", "wavenumber_cm⁻¹": 1623, "shift_cm⁻¹": -57.6}, {"change": "¹³C in place of ¹²C at C#3", "wavenumber_cm⁻¹": 1674, "shift_cm⁻¹": -7.1}], "by_method_cm⁻¹": {"r²SCAN": 1681, "HSE06": 1713, "PBEsol": 1658, "RPBE": 1650}, "methods'_range_as_%_of_their_mean": 3.8}, {"r²SCAN_wavenumber_cm⁻¹": 1325, "degeneracy": 1, "lies": "39% above the host's phonon bands", "motion": "It's shared by C#1 and C#2.", "shares_of_its_kinetic_energy": {"C#2": 0.41, "C#4": 0.31, "C#3": 0.14, "C#1": 0.12}, "moves_for_a_longest_of_1": {"C#1": "0.46 0.27 0.07", "C#2": "0.68 0.39 -0.62", "C#3": "-0.37 -0.21 0.41", "C#4": "-0.64 -0.36 0.45", "Si#5": "-0.04 -0.03 -0.07"}, "changes_of_bonds_with_those_moves": {"C#1–C#2": -0.73, "C#2–C#4": 1.77, "C#2–Si#6": -0.22, "C#2–Si#5": 0.2, "C#1–C#3": -0.97, "C#1–Si#5": 0.59}, "direction_of_C#2's_move": "51° from the c axis", "isotopes_in_r²SCAN": [{"change": "¹³C in place of ¹²C at C#2 and C#1", "wavenumber_cm⁻¹": 1298, "shift_cm⁻¹": -27.1}, {"change": "¹³C in place of ¹²C at C#4", "wavenumber_cm⁻¹": 1311, "shift_cm⁻¹": -14.4}], "by_method_cm⁻¹": {"r²SCAN": 1325, "HSE06": 1343, "PBEsol": 1317, "RPBE": 1309}, "methods'_range_as_%_of_their_mean": 2.5}, {"r²SCAN_wavenumber_cm⁻¹": 1226, "degeneracy": 1, "lies": "28% above the host's phonon bands", "motion": "It's shared by C#1 and C#2.", "shares_of_its_kinetic_energy": {"C#2": 0.48, "C#1": 0.21, "C#4": 0.15, "C#3": 0.12}, "moves_for_a_longest_of_1": {"C#1": "0.49 0.28 0.36", "C#2": "-0.63 -0.36 -0.69", "C#3": "-0.36 -0.21 0.28", "C#4": "0.46 0.27 -0.18", "Si#5": "-0.04 -0.03 0.04", "Si#6": "0.07 0.04 0.08"}, "changes_of_bonds_with_those_moves": {"C#1–C#2": -0.76, "C#2–C#4": -1.05, "C#2–Si#6": 1.12, "C#2–Si#5": -0.99, "C#1–C#3": -0.74, "C#1–Si#5": 0.64}, "direction_of_C#2's_move": "46° from the c axis", "isotopes_in_r²SCAN": [{"change": "¹³C in place of ¹²C at C#2 and C#1", "wavenumber_cm⁻¹": 1193, "shift_cm⁻¹": -32.9}], "by_method_cm⁻¹": {"r²SCAN": 1226, "HSE06": 1238, "PBEsol": 1198, "RPBE": 1201}, "methods'_range_as_%_of_their_mean": 3.3}, {"r²SCAN_wavenumber_cm⁻¹": 688, "degeneracy": 1, "lies": "in the gap between the host's phonon bands, from 627 to 740 cm⁻¹", "motion": "It's mostly a motion of other atoms, with under a tenth of its kinetic energy on C#2 and C#1.", "shares_of_its_kinetic_energy": {"C#4": 0.4, "Si#6": 0.09, "C#3": 0.09, "Si#5": 0.07, "C#1": 0.05, "C#2": 0.04}, "moves_for_a_longest_of_1": {"C#1": "0.21 0.12 -0.26", "C#2": "-0.13 -0.07 -0.27", "C#3": "0.38 0.22 -0.17", "C#4": "-0.57 -0.34 -0.75", "Si#5": "-0.08 -0.04 0.27", "Si#6": "0.24 0.14 0.13"}, "changes_of_bonds_with_those_moves": {"C#2–C#4": 0.35, "C#2–Si#6": 0.59, "C#2–Si#5": -0.42, "C#1–C#3": 0.1, "C#1–Si#5": 0.29}, "isotopes_in_r²SCAN": [{"change": "¹³C in place of ¹²C at C#2 and C#1", "wavenumber_cm⁻¹": 686, "shift_cm⁻¹": -2.5}, {"change": "¹³C in place of ¹²C at C#4", "wavenumber_cm⁻¹": 677, "shift_cm⁻¹": -11.0}]}], "light_atoms_in_r²SCAN": [{"atom": "C#2", "neighbours_Å": {"C#1": 1.327, "C#4": 1.431, "Si#6": 1.805, "Si#5": 2.063}, "principal_axes": [{"axis": "-0.35 -0.20 0.92", "force_constant_eV/Å²": 61.6, "own_wavenumber_cm⁻¹": 1182, "quartiles_cm⁻¹": [450, 1320, 1320]}, {"axis": "0.80 0.45 0.40", "force_constant_eV/Å²": 46.9, "own_wavenumber_cm⁻¹": 1031, "quartiles_cm⁻¹": [810, 1230, 1230]}, {"axis": "-0.50 0.87 0.00", "force_constant_eV/Å²": 8.4, "own_wavenumber_cm⁻¹": 436, "quartiles_cm⁻¹": [250, 490, 510]}]}, {"atom": "C#1", "neighbours_Å": {"C#2": 1.327, "C#3": 1.389, "Si#5": 1.76}, "principal_axes": [{"axis": "-0.59 -0.34 0.73", "force_constant_eV/Å²": 86.7, "own_wavenumber_cm⁻¹": 1402, "quartiles_cm⁻¹": [690, 1680, 1680]}, {"axis": "-0.63 -0.37 -0.68", "force_constant_eV/Å²": 35.7, "own_wavenumber_cm⁻¹": 900, "quartiles_cm⁻¹": [520, 850, 1230]}, {"axis": "-0.50 0.87 0.00", "force_constant_eV/Å²": 7.51, "own_wavenumber_cm⁻¹": 413, "quartiles_cm⁻¹": [270, 390, 510]}]}], "bonds_by_method_Å": {"C#1–C#2": {"r²SCAN": 1.327, "HSE06": 1.321, "PBEsol": 1.337, "RPBE": 1.338}}, "host_crystal": {"primitive_cell_Å": ["3.0779 0.0000 0.0000", "-1.5390 2.6655 0.0000", "0.0000 0.0000 10.0772"], "supercell_matrices": {"96 sites": [[4, 2, 0], [-2, 2, 0], [1, 2, 1]]}}, "run_times": ["r²SCAN relaxation, force constants and local modes, in VASP, in the small cell (98 atoms): 6,974 s on 16 vCPUs (AMD EPYC).", "HSE06 relaxation and displacements, in VASP, in the small cell (98 atoms): 2,101 s on 32 vCPUs (AMD EPYC).", "PBEsol relaxation and displacements, in VASP, in the small cell (98 atoms): 614 s on 16 vCPUs (AMD EPYC).", "RPBE relaxation and displacements, in VASP, in the small cell (98 atoms): 601 s on 16 vCPUs (AMD EPYC).", "r²SCAN single point at another spin, in VASP, in the small cell (98 atoms): 143 s on 16 vCPUs (Intel Xeon)."]}